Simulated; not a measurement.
{"series": "Mg clusters on bare TaC(100)", "what_changes": "the number of atoms", "about": "These values are gathered from the members' own records, and the series may have further members that aren't given here. A pair of members is compared in the methods that have both. The methods disagree on it if two put it in opposite orders, each by more than any stated margin, and it's otherwise too close to tell if one is within that margin. Signs are counted likewise. A percentage is null where the mean size is within the margin. Agreement between methods doesn't show that they're right.", "quantities": [{"quantity": "binding of the last atom, against a lone adatom, in eV", "methods_and_checks": ["Slab DFT in our DFT code, on the lowest flat and heaped clusters that a search with learned potentials and DFT found. Each semilocal method relaxed those, and any hybrid's or VASP's values are single points. A positive binding is a gain. One that breaks or much stretches a bond of the slab counts as reacted, and is used only where no other was found, or where most clusters react. A cluster is heaped if an atom sits on top of others, or stands over 1.2 Å above one and clearly further from the slab, so an upright one counts. Any other is called flat, and can be tilted, puckered or even three-dimensional. Either may be a saddle. This method missed our own marks against measurements. In r²SCAN+rVV10, dimers' binding on metals had a median error of 47% (0.09 eV; always guessing the measured median gives 34%), too strong in 6 of 14, with the right sign in 10 of 11 changes over 0.1 eV. Lone atoms' binding, nearly all on metals, had a median error of 26% (0.53 eV; always guessing the measured median gives 15%), too strong in 21 of 26, with the right sign in 48 of 62 changes over 0.1 eV. Whether the flat cluster of six is the lower gave the observed wetting in 50 of 59 pairs, and wrongly said 'wets' in 9 and 'does not wet' in 0, while guessing that metals alone are wetted gets 50. No nitride, silica or passivated face was among these. The search can miss a form's lowest cluster, and the slab, its mesh or a sheet's cell can be too small. A search of twice the effort from another seed, on 25 random pairs whose surface mostly stays intact, ended over 0.1 eV lower for 8 of 129 structures and as much higher for 1 (by at most 1.2 eV, or 11% of that one's binding against free atoms). It found 6 forms that the first hadn't, and missed 3. With a denser mesh (and a metal one layer thicker) or a wider sheet, the binding per atom of 12 clusters of four against free atoms moved by at most 0.09 eV (2%). Heaped less flat moved by at most 0.11 eV (10% of its mean size), but for one case whose new search missed the lowest heap, by 2.0 eV."], "members": [{"member": "2 atoms", "r²SCAN+rVV10": 0.72, "RPBE": 0.63, "PBEsol": 0.64}, {"member": "3 atoms", "r²SCAN+rVV10": 0.8, "RPBE": 0.75, "PBEsol": 0.75}, {"member": "4 atoms", "r²SCAN+rVV10": 0.94, "RPBE": 0.89, "PBEsol": 0.89}, {"member": "5 atoms", "note": "Its own record lists doubts.", "r²SCAN+rVV10": 0.58, "RPBE": 0.53, "PBEsol": 0.53}, {"member": "6 atoms", "note": "Its own record lists doubts.", "r²SCAN+rVV10": 1.25, "RPBE": 1.2, "PBEsol": 1.17}], "agreement": {"margin": 0.05, "all methods": {"on_each_member's_sign": {"agree": 5, "disagree": 0}, "on_each_pair's_order": {"agree": 10, "disagree": 0}}, "RPBE against r²SCAN+rVV10": {"on_each_member's_sign": {"agree": 5, "disagree": 0}, "on_each_pair's_order": {"agree": 10, "disagree": 0}, "mean_difference": -0.058, "mean_absolute_difference_as_percent_of_the_mean_size": 6.8, "mean_absolute_difference_in_changes_between_members_as_percent_of_their_mean_size": 5.1}, "PBEsol against r²SCAN+rVV10": {"on_each_member's_sign": {"agree": 5, "disagree": 0}, "on_each_pair's_order": {"agree": 10, "disagree": 0}, "mean_difference": -0.062, "mean_absolute_difference_as_percent_of_the_mean_size": 7.2, "mean_absolute_difference_in_changes_between_members_as_percent_of_their_mean_size": 5.8}}}, {"quantity": "energy per atom over the bulk metal, in eV", "methods_and_checks": ["Slab DFT in our DFT code, on the lowest flat and heaped clusters that a search with learned potentials and DFT found. Each semilocal method relaxed those, and any hybrid's or VASP's values are single points. A positive binding is a gain. One that breaks or much stretches a bond of the slab counts as reacted, and is used only where no other was found, or where most clusters react. A cluster is heaped if an atom sits on top of others, or stands over 1.2 Å above one and clearly further from the slab, so an upright one counts. Any other is called flat, and can be tilted, puckered or even three-dimensional. Either may be a saddle. This method missed our own marks against measurements. In r²SCAN+rVV10, dimers' binding on metals had a median error of 47% (0.09 eV; always guessing the measured median gives 34%), too strong in 6 of 14, with the right sign in 10 of 11 changes over 0.1 eV. Lone atoms' binding, nearly all on metals, had a median error of 26% (0.53 eV; always guessing the measured median gives 15%), too strong in 21 of 26, with the right sign in 48 of 62 changes over 0.1 eV. Whether the flat cluster of six is the lower gave the observed wetting in 50 of 59 pairs, and wrongly said 'wets' in 9 and 'does not wet' in 0, while guessing that metals alone are wetted gets 50. No nitride, silica or passivated face was among these. The search can miss a form's lowest cluster, and the slab, its mesh or a sheet's cell can be too small. A search of twice the effort from another seed, on 25 random pairs whose surface mostly stays intact, ended over 0.1 eV lower for 8 of 129 structures and as much higher for 1 (by at most 1.2 eV, or 11% of that one's binding against free atoms). It found 6 forms that the first hadn't, and missed 3. With a denser mesh (and a metal one layer thicker) or a wider sheet, the binding per atom of 12 clusters of four against free atoms moved by at most 0.09 eV (2%). Heaped less flat moved by at most 0.11 eV (10% of its mean size), but for one case whose new search missed the lowest heap, by 2.0 eV."], "members": [{"member": "2 atoms", "r²SCAN+rVV10": 0.18, "RPBE": 0.36, "PBEsol": 0.18}, {"member": "3 atoms", "r²SCAN+rVV10": 0.03, "RPBE": 0.21, "PBEsol": 0.04}, {"member": "4 atoms", "r²SCAN+rVV10": -0.08, "RPBE": 0.1, "PBEsol": -0.07}, {"member": "5 atoms", "note": "Its own record lists doubts.", "r²SCAN+rVV10": -0.07, "RPBE": 0.11, "PBEsol": -0.06}, {"member": "6 atoms", "note": "Its own record lists doubts.", "r²SCAN+rVV10": -0.18, "RPBE": 0.01, "PBEsol": -0.16}], "agreement": {"margin": 0.04, "all methods": {"on_each_member's_sign": {"agree": 1, "disagree": 2, "too_close_to_tell": 2}, "on_each_pair's_order": {"agree": 9, "disagree": 0, "too_close_to_tell": 1}}, "RPBE against r²SCAN+rVV10": {"on_each_member's_sign": {"agree": 1, "disagree": 2, "too_close_to_tell": 2}, "on_each_pair's_order": {"agree": 9, "disagree": 0, "too_close_to_tell": 1}, "mean_difference": 0.182, "mean_absolute_difference_as_percent_of_the_mean_size": 168.5, "mean_absolute_difference_in_changes_between_members_as_percent_of_their_mean_size": 2.4}, "PBEsol against r²SCAN+rVV10": {"on_each_member's_sign": {"agree": 4, "disagree": 0, "too_close_to_tell": 1}, "on_each_pair's_order": {"agree": 9, "disagree": 0, "too_close_to_tell": 1}, "mean_difference": 0.01, "mean_absolute_difference_as_percent_of_the_mean_size": 9.3, "mean_absolute_difference_in_changes_between_members_as_percent_of_their_mean_size": 4.8}}}, {"quantity": "heaped less flat, for the whole cluster (positive if flat is lower), in eV", "methods_and_checks": ["Slab DFT in our DFT code, on the lowest flat and heaped clusters that a search with learned potentials and DFT found. Each semilocal method relaxed those, and any hybrid's or VASP's values are single points. A positive binding is a gain. One that breaks or much stretches a bond of the slab counts as reacted, and is used only where no other was found, or where most clusters react. A cluster is heaped if an atom sits on top of others, or stands over 1.2 Å above one and clearly further from the slab, so an upright one counts. Any other is called flat, and can be tilted, puckered or even three-dimensional. Either may be a saddle. This method missed our own marks against measurements. In r²SCAN+rVV10, dimers' binding on metals had a median error of 47% (0.09 eV; always guessing the measured median gives 34%), too strong in 6 of 14, with the right sign in 10 of 11 changes over 0.1 eV. Lone atoms' binding, nearly all on metals, had a median error of 26% (0.53 eV; always guessing the measured median gives 15%), too strong in 21 of 26, with the right sign in 48 of 62 changes over 0.1 eV. Whether the flat cluster of six is the lower gave the observed wetting in 50 of 59 pairs, and wrongly said 'wets' in 9 and 'does not wet' in 0, while guessing that metals alone are wetted gets 50. No nitride, silica or passivated face was among these. The search can miss a form's lowest cluster, and the slab, its mesh or a sheet's cell can be too small. A search of twice the effort from another seed, on 25 random pairs whose surface mostly stays intact, ended over 0.1 eV lower for 8 of 129 structures and as much higher for 1 (by at most 1.2 eV, or 11% of that one's binding against free atoms). It found 6 forms that the first hadn't, and missed 3. With a denser mesh (and a metal one layer thicker) or a wider sheet, the binding per atom of 12 clusters of four against free atoms moved by at most 0.09 eV (2%). Heaped less flat moved by at most 0.11 eV (10% of its mean size), but for one case whose new search missed the lowest heap, by 2.0 eV."], "members": [{"member": "5 atoms", "note": "Its own record lists doubts.", "r²SCAN+rVV10": 0.68, "RPBE": 0.34, "PBEsol": 0.61}, {"member": "6 atoms", "note": "Its own record lists doubts.", "r²SCAN+rVV10": 1.38, "RPBE": 1.04, "PBEsol": 1.28}], "agreement": {"margin": 0.05, "all methods": {"on_each_member's_sign": {"agree": 2, "disagree": 0}, "on_each_pair's_order": {"agree": 1, "disagree": 0}}, "RPBE against r²SCAN+rVV10": {"on_each_member's_sign": {"agree": 2, "disagree": 0}, "on_each_pair's_order": {"agree": 1, "disagree": 0}, "mean_difference": -0.34, "mean_absolute_difference_as_percent_of_the_mean_size": 33.0, "mean_absolute_difference_in_changes_between_members_as_percent_of_their_mean_size": 0.0}, "PBEsol against r²SCAN+rVV10": {"on_each_member's_sign": {"agree": 2, "disagree": 0}, "on_each_pair's_order": {"agree": 1, "disagree": 0}, "mean_difference": -0.085, "mean_absolute_difference_as_percent_of_the_mean_size": 8.3, "mean_absolute_difference_in_changes_between_members_as_percent_of_their_mean_size": 4.3}}}]}